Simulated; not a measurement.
{"material": "amorphous Ge₃₅Sb₇Te₃₁.₉S₂₆.₁", "family": "chalcogenide glasses", "design": {"Ge": 35, "As": 0, "Sb": 7, "Si": 0, "Ga": 0, "chalcogens": {"Te": 55, "S": 45}}, "nominal_atomic_percent": {"Ge": 35, "Sb": 7, "Te": 31.9, "S": 26.1}, "method": "One small cell of this glass, which a learned potential quenched from the melt. r²SCAN-D3 in the DFT code relaxed the atoms without spin, in a cell whose volume the potential had set, and HSE06 was run on the result. A gap lies between a cell's highest filled and lowest empty levels at Γ. The gap without tail states leaves about four orbitals per hundred atoms out of each band. The formation energy is from the elements' crystals, with no correction. The quench is many orders of magnitude faster than any real melt's, and the glass has no hydrogen or pores, so a deposited film may be denser or lighter. This composition may crystallise or unmix when it is really melted. In tests r²SCAN-D3 lowered the potential's resting cells by 20 to 75 meV/atom, so the potential's structures are approximate.", "check_against_measurements": "None of these values has been checked against measurements.", "atoms_in_the_cell": {"Ge": 28, "S": 21, "Sb": 6, "Te": 26}, "shows_crystalline_order": false, "formation_energy_ev_per_atom": -0.089, "r2scan_gap_ev": 0.939, "r2scan_gap_without_tail_states_ev": 1.308, "hse06_gap_ev": 1.309, "hse06_gap_without_tail_states_ev": 1.7, "relaxation": {"converged": true, "steps": 23, "energy_change_ev": -3.239, "largest_force_left_ev_per_angstrom": 0.06}, "structure_from_the_learned_potential": {"cubic_cell_side_angstrom": 13.464, "positions_angstrom": {"Ge": [[7.676, 5.945, 4.555], [11.773, 7.406, 6.912], [8.225, 0.679, 13.305], [5.248, 7.669, 2.336], [4.491, 3.996, 3.163], [9.283, 10.133, 6.288], [7.29, 3.944, 9.362], [4.516, 6.334, 9.663], [0.51, 4.746, 6.763], [9.629, 6.418, 9.575], [4.952, 12.014, 0.518], [6.27, 9.726, 8.522], [12.133, 6.717, 0.384], [3.918, 11.393, 2.924], [11.99, 2.696, 0.118], [8.182, 4.295, 13.087], [1.635, 3.947, 8.812], [1.967, 9.367, 0.448], [1.765, 1.508, 0.999], [3.044, 11.048, 7.779], [0.416, 13.238, 13.033], [5.329, 1.655, 11.225], [11.763, 10.742, 1.186], [5.238, 8.574, 6.565], [6.064, 12.353, 5.446], [3.296, 2.008, 6.412], [2.32, 5.984, 1.565], [7.205, 4.978, 7.013]], "S": [[13.105, 12.449, 1.602], [0.261, 2.327, 9.549], [3.323, 9.642, 6.024], [3.064, 7.453, 13.442], [9.434, 4.233, 10.07], [9.862, 11.38, 0.196], [2.169, 9.837, 2.604], [8.285, 6.859, 7.805], [6.982, 1.763, 9.573], [3.65, 2.937, 8.446], [11.928, 0.889, 12.318], [0.554, 6.948, 6.469], [11.763, 6.891, 9.209], [11.381, 9.951, 3.256], [8.501, 12.442, 6.019], [13.426, 2.616, 1.837], [11.836, 4.058, 6.939], [3.549, 6.289, 3.497], [5.982, 5.095, 10.825], [13.415, 12.285, 9.773], [6.634, 2.474, 13.134]], "Sb": [[9.653, 0.121, 4.077], [1.254, 10.226, 9.771], [13.154, 11.112, 4.568], [11.339, 3.764, 4.554], [1.816, 0.446, 9.655], [8.297, 10.703, 2.001]], "Te": [[2.712, 11.252, 12.203], [13.413, 6.363, 2.608], [4.903, 8.77, 10.504], [10.25, 6.407, 4.141], [9.572, 7.242, 0.782], [6.4, 12.641, 11.697], [6.33, 9.704, 0.247], [2.096, 5.829, 10.499], [5.694, 1.631, 5.498], [8.872, 2.592, 5.245], [6.951, 13.275, 2.165], [8.782, 10.09, 8.965], [1.699, 3.387, 4.848], [12.945, 9.093, 12.845], [12.02, 10.198, 7.076], [1.855, 13.242, 6.761], [8.945, 7.997, 11.551], [12.185, 0.248, 5.289], [6.848, 8.583, 4.483], [6.714, 5.3, 2.049], [4.605, 6.013, 7.002], [12.455, 4.811, 12.093], [2.748, 0.322, 3.177], [9.741, 2.864, 1.402], [3.379, 3.695, 0.622], [5.427, 12.217, 8.237]]}}, "structure_relaxed_by_dft": {"cubic_cell_side_angstrom": 13.464, "positions_angstrom": {"Ge": [[7.284, 5.921, 4.188], [11.842, 6.986, 6.952], [8.129, 0.81, 13.056], [4.63, 8.161, 2.323], [4.538, 4.032, 2.731], [9.435, 10.066, 5.861], [7.384, 3.903, 9.405], [4.573, 6.242, 9.748], [0.561, 4.564, 6.843], [9.762, 6.334, 9.688], [5.18, 11.849, 0.418], [6.581, 9.585, 8.502], [12.032, 6.945, 0.255], [4.292, 11.728, 2.798], [11.787, 2.982, 0.357], [7.893, 4.304, 13.172], [1.587, 3.721, 8.941], [1.548, 9.42, 0.91], [1.475, 1.785, 1.122], [3.292, 11.159, 8.054], [0.348, 0.393, 12.86], [5.284, 1.755, 11.221], [11.852, 10.825, 0.762], [5.329, 8.47, 6.689], [6.103, 12.29, 5.342], [3.214, 1.673, 6.524], [2.116, 6.037, 1.592], [7.431, 4.84, 7.081]], "S": [[0.007, 12.335, 1.074], [0.198, 2.227, 9.869], [3.316, 9.457, 6.551], [2.949, 7.57, 0.191], [9.51, 4.156, 10.126], [9.845, 11.483, 0.058], [2.962, 9.859, 2.966], [8.607, 6.717, 7.741], [7.144, 1.734, 9.809], [3.567, 2.772, 8.474], [11.745, 1.18, 12.514], [0.737, 6.72, 6.537], [11.893, 6.881, 9.326], [11.627, 10.118, 2.874], [8.475, 12.444, 5.792], [13.158, 2.694, 2.113], [11.785, 4.192, 6.904], [3.324, 6.027, 3.477], [5.882, 4.847, 10.887], [0.084, 11.778, 9.954], [6.366, 2.388, 13.325]], "Sb": [[9.704, 0.254, 3.975], [1.839, 10.024, 10.078], [13.277, 11.392, 4.331], [11.114, 3.977, 4.476], [1.574, 0.227, 10.455], [8.49, 10.821, 2.008]], "Te": [[2.831, 11.063, 12.54], [13.273, 6.714, 2.535], [5.117, 8.706, 10.509], [9.889, 6.585, 4.065], [9.5, 7.096, 0.778], [6.239, 12.603, 11.587], [6.49, 9.545, 0.438], [2.135, 5.793, 10.491], [5.631, 1.552, 5.627], [8.769, 2.647, 5.289], [7.088, 13.291, 1.983], [9.116, 10.056, 8.55], [1.653, 3.087, 5.003], [12.581, 9.106, 12.333], [12.172, 10.108, 6.576], [1.766, 12.98, 6.947], [8.809, 7.865, 11.571], [12.128, 0.401, 5.275], [6.615, 8.671, 4.451], [6.379, 5.693, 1.503], [4.824, 5.9, 7.151], [12.487, 4.9, 12.191], [2.943, 0.621, 2.927], [9.527, 3.036, 1.569], [2.984, 3.854, 0.354], [5.754, 12.08, 8.175]]}}, "run_times": ["a learned potential's quench at 0.5 K/ps in LAMMPS, 4 melts to a run, 4 runs (399 to 401 atoms): 8,792 to 9,009 s each on 4 vCPUs (AMD EPYC).", "a learned potential's quench of 6 small cells in LAMMPS (81 atoms): 309 s on 4 vCPUs (AMD EPYC).", "r²SCAN-D3 relaxation, 6 runs (78 to 82 atoms): 78 to 334 s each on 16 vCPUs (AMD EPYC, Intel Xeon).", "r²SCAN-D3 single point, 6 runs (78 to 82 atoms): 8 to 14 s each on 16 vCPUs (AMD EPYC).", "HSE06 single point, 6 runs (78 to 82 atoms): 26 to 42 s each on 16 vCPUs (AMD EPYC)."]}